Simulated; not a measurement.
{"formula": "La4GeSb2", "space_group": "I-42d", "property": "orbital make-up of the electronic states", "method": {"name": "r²SCAN+rVV10, with Löwdin's projections of the states", "program": "our DFT code", "known_error": "In our tests on 61 crystals, our DFT code and VASP agreed within 0.05 eV on a centre and 1 point on a share nine times in ten, but another choice of orbitals often changes a share by 10 to 60% of itself, and typically moves a centre by 0.1 eV, or by 0.3 for an early metal's d and 0.7 for a metal's p."}, "notes": ["Our DFT code projects the states on free atoms' orbitals, made orthogonal by Löwdin's method, and our own script averages over energy, so counts and shares are approximate.", "A shell's centre is the mean energy of the middle 80% of its filled states, over all its element's atoms, and its marks are the means around their 10% and 90% points. Its count includes its share of the bonds, so a formally empty shell has one too.", "Energies are from the Fermi level, and states are counted down to −12 eV, or −17 for La 5d, Ge 4s, Ge 4p, Sb 5s and Sb 5p. A shell may have gaps between its marks, so its centre is a mean and needn't be a level. Weight in a distant band can pull a mark far out, and the centre too.", "Densities of states are of both spins, and are converged to about 5%, except beside narrow peaks and in dips. Those at the Fermi level are averaged over about 0.1 eV, so beside a steep edge they take in its tail.", "The rest of the states lies in shells that aren't named, such as most elements' outer s, or in no orbital, as between the atoms. Most metals' empty p shells aren't projected on, so their neighbours' counts and shares take in part of that weight.", "The d shell of La is wide enough to take in part of the neighbours' states, so its weight in the filled states and at the Fermi level can be too high.", "The f shell of La is empty in the free atom, so its count is mixed in from other states, and its weight in the filled states and at the Fermi level depends much on the projection.", "These states are calculated without spin–orbit coupling, which would split Sb 5p."], "caution": "The crystal's structure or ground state is in some doubt; see the notes after the results.", "structure": {"cell": {"a": 9.523, "c": 9.704}, "sites": [["La", "16e", 0.0692, 0.1907, 0.298], ["Ge", "4a", 0, 0, 0], ["Sb", "8d", 0.3834, 0.25, 0.125]], "relaxed_in": "r²SCAN+rVV10", "starting_structure": "a guess, made by putting other elements into another crystal's structure, and relaxing or resizing it with learned potentials"}, "values": {"filled_shells": {"La 5d": {"electrons_per_atom": 2.1, "centre_eV": -2.09, "lower_mark_eV": null, "upper_mark_eV": -0.2}, "La 4f": {"electrons_per_atom": 0.1, "centre_eV": -1.59, "lower_mark_eV": -4.1, "upper_mark_eV": -0.2}, "Ge 4s": {"electrons_per_atom": 1.4, "centre_eV": -7.81, "lower_mark_eV": -7.9, "upper_mark_eV": -7.4}, "Ge 4p": {"electrons_per_atom": 3.0, "centre_eV": -1.59, "lower_mark_eV": -2.8, "upper_mark_eV": -1.1}, "Sb 5s": {"electrons_per_atom": 1.5, "centre_eV": -9.29, "lower_mark_eV": -9.5, "upper_mark_eV": -8.8}, "Sb 5p": {"electrons_per_atom": 3.6, "centre_eV": -2.56, "lower_mark_eV": -3.5, "upper_mark_eV": -1.5}}, "states_at_the_fermi_level_per_eV_per_atom": 0.93, "mean_states_per_eV_per_atom_in_ranges_from_the_fermi_level": {"−1.5 to 0 eV": 0.53, "−0.3 to 0 eV": 0.62, "0 to 0.3 eV": 0.97, "0 to 1.5 eV": 1.12}, "shares_at_the_fermi_level_percent": {"La 5d": 81, "La 4f": 7, "Sb 5p": 4, "Ge 4p": 3, "the rest": 5}, "states_at_the_fermi_level_per_eV_per_atom_of_its_element": {"La 5d": 1.3, "La 4f": 0.11, "Ge 4s": 0.01, "Ge 4p": 0.18, "Sb 5s": 0.009, "Sb 5p": 0.13}}, "ground_state": {"method": "r²SCAN+rVV10", "program": "our DFT code", "energy_above_hull_meV_per_atom": 7, "magnetic_order": "ferromagnetic", "kind_of_order_is_decided_in_this_method": false}, "notes_on_the_results": {"notes": ["Part of La 5d lies far down, among the s bands, which pull its lower mark down to −6.4 eV, so that isn't given as a value.", "Within 1.5 eV of the Fermi level the density of states, per eV and atom and averaged over about 0.1 eV, is highest (2.57) at the upper end of that range. Within 1.5 eV of the Fermi level it is lowest (0.017) at −0.70 eV.", "The remaining notes are on the crystal's structure and ground state.", "The magnetic order is undecided, since the lowest states are too close to rank with confidence. DFT often gives a metal weak moments that the real one lacks, so this one's may not be real."]}, "run_times": {"this_property": ["Our DFT code, r²SCAN+rVV10 single point with density of states (14 atoms, 6×6×6 k-mesh, 10×10×10 k-mesh for the density of states, spin-polarised): 4.4 min on 16 vCPUs (AMD EPYC)."]}}